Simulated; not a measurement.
{"series": "The (100) films of Mo3Al (A15) with both faces ending in Al and Mo", "what_changes": "the thickness", "about": "These values are gathered from the members' own records, and the series may have further members that aren't given here. A pair of members is compared in the methods that have both. The methods disagree on it if two put it in opposite orders, each by more than any stated margin, and it's otherwise too close to tell if one is within that margin. Signs are counted likewise. A percentage is null where the mean size is within the margin. Agreement between methods doesn't show that they're right.", "quantities": [{"quantity": "the ballistic conductance per area along [010], in 1/(fΩ m²)", "methods_and_checks": [{"for": ["0.19 nm, of AlMo2"], "about": "Plane-wave DFT in VASP, for perfect, free-standing cuts through the crystal, relaxed in r²SCAN in their shortest repeat, and scaled to each other method's lattice. Sizes are nominal. The ballistic conductance counts the open channels at 300 K, and isn't a resistivity. It hasn't been checked against measurements."}, {"for": ["0.43 nm, of Al2Mo5", "0.68 nm, of Al3Mo8", "0.93 nm, of Al4Mo11", "1.18 nm, of Al5Mo14", "1.42 nm, of Al6Mo17"], "about": "Plane-wave DFT in VASP, for perfect, free-standing cuts through the crystal, relaxed in r²SCAN in their shortest repeat, and scaled to each other method's lattice. PBEsol+SOC has spin–orbit coupling. Sizes are nominal. The ballistic conductance counts the open channels at 300 K, and isn't a resistivity. It hasn't been checked against measurements."}], "members": [{"member": "0.19 nm, of AlMo2", "note": "It has moments in r²SCAN, unlike the bulk in these runs. r²SCAN tends to overestimate a metal's moments, so they may be too large or spurious. The methods differ by over half on the largest moment, which is part of their spread. In PBEsol the conductance changes by over half within 0.1 eV of the chemical potential, so a small error in the levels would move it much.", "r²SCAN": 1.92, "PBEsol": 1.91, "RPBE": 1.85}, {"member": "0.43 nm, of Al2Mo5", "note": "It has moments in r²SCAN, unlike the bulk in these runs. r²SCAN tends to overestimate a metal's moments, so they may be too large or spurious. The methods differ by over half on the largest moment, which is part of their spread.", "r²SCAN": 0.672, "PBEsol": 0.95, "RPBE": 0.882, "PBEsol+SOC": 0.908}, {"member": "0.68 nm, of Al3Mo8", "note": "It has moments in r²SCAN, unlike the bulk in these runs. r²SCAN tends to overestimate a metal's moments, so they may be too large or spurious. The methods differ by over half on the largest moment, which is part of their spread.", "r²SCAN": 0.64, "PBEsol": 0.673, "RPBE": 0.648, "PBEsol+SOC": 0.628}, {"member": "0.93 nm, of Al4Mo11", "r²SCAN": 0.621, "PBEsol": 0.6, "RPBE": 0.608, "PBEsol+SOC": 0.584}, {"member": "1.18 nm, of Al5Mo14", "r²SCAN": 0.577, "PBEsol": 0.593, "RPBE": 0.567, "PBEsol+SOC": 0.56}, {"member": "1.42 nm, of Al6Mo17", "r²SCAN": 0.513, "PBEsol": 0.521, "RPBE": 0.52, "PBEsol+SOC": 0.52}], "agreement": {"margin": 0.02, "all methods": {"on_each_member's_sign": {"agree": 6, "disagree": 0}, "on_each_pair's_order": {"agree": 13, "disagree": 0, "too_close_to_tell": 2}}, "PBEsol against r²SCAN": {"on_each_member's_sign": {"agree": 6, "disagree": 0}, "on_each_pair's_order": {"agree": 13, "disagree": 0, "too_close_to_tell": 2}, "mean_difference": 0.0507, "mean_absolute_difference_as_percent_of_the_mean_size": 7.4, "mean_absolute_difference_in_changes_between_members_as_percent_of_their_mean_size": 22.2}, "RPBE against r²SCAN": {"on_each_member's_sign": {"agree": 6, "disagree": 0}, "on_each_pair's_order": {"agree": 14, "disagree": 0, "too_close_to_tell": 1}, "mean_difference": 0.022, "mean_absolute_difference_as_percent_of_the_mean_size": 6.4, "mean_absolute_difference_in_changes_between_members_as_percent_of_their_mean_size": 20.2}, "PBEsol+SOC against r²SCAN": {"on_each_member's_sign": {"agree": 5, "disagree": 0}, "on_each_pair's_order": {"agree": 9, "disagree": 0, "too_close_to_tell": 1}, "mean_difference": 0.0354, "mean_absolute_difference_as_percent_of_the_mean_size": 10.2, "mean_absolute_difference_in_changes_between_members_as_percent_of_their_mean_size": 149.6}}}, {"quantity": "the ballistic conductance per area along [001], in 1/(fΩ m²)", "methods_and_checks": [{"for": ["0.19 nm, of AlMo2"], "about": "Plane-wave DFT in VASP, for perfect, free-standing cuts through the crystal, relaxed in r²SCAN in their shortest repeat, and scaled to each other method's lattice. Sizes are nominal. The ballistic conductance counts the open channels at 300 K, and isn't a resistivity. It hasn't been checked against measurements."}, {"for": ["0.43 nm, of Al2Mo5", "0.68 nm, of Al3Mo8", "0.93 nm, of Al4Mo11", "1.18 nm, of Al5Mo14", "1.42 nm, of Al6Mo17"], "about": "Plane-wave DFT in VASP, for perfect, free-standing cuts through the crystal, relaxed in r²SCAN in their shortest repeat, and scaled to each other method's lattice. PBEsol+SOC has spin–orbit coupling. Sizes are nominal. The ballistic conductance counts the open channels at 300 K, and isn't a resistivity. It hasn't been checked against measurements."}], "members": [{"member": "0.19 nm, of AlMo2", "note": "It has moments in r²SCAN, unlike the bulk in these runs. r²SCAN tends to overestimate a metal's moments, so they may be too large or spurious. The methods differ by over half on the largest moment, which is part of their spread. In PBEsol the conductance changes by over half within 0.1 eV of the chemical potential, so a small error in the levels would move it much.", "r²SCAN": 0.691, "PBEsol": 1.15, "RPBE": 0.707}, {"member": "0.43 nm, of Al2Mo5", "note": "It has moments in r²SCAN, unlike the bulk in these runs. r²SCAN tends to overestimate a metal's moments, so they may be too large or spurious. The methods differ by over half on the largest moment, which is part of their spread.", "r²SCAN": 0.672, "PBEsol": 0.95, "RPBE": 0.882, "PBEsol+SOC": 0.908}, {"member": "0.68 nm, of Al3Mo8", "note": "It has moments in r²SCAN, unlike the bulk in these runs. r²SCAN tends to overestimate a metal's moments, so they may be too large or spurious. The methods differ by over half on the largest moment, which is part of their spread.", "r²SCAN": 0.699, "PBEsol": 0.846, "RPBE": 0.84, "PBEsol+SOC": 0.827}, {"member": "0.93 nm, of Al4Mo11", "r²SCAN": 0.621, "PBEsol": 0.6, "RPBE": 0.608, "PBEsol+SOC": 0.584}, {"member": "1.18 nm, of Al5Mo14", "r²SCAN": 0.815, "PBEsol": 0.82, "RPBE": 0.808, "PBEsol+SOC": 0.808}, {"member": "1.42 nm, of Al6Mo17", "r²SCAN": 0.513, "PBEsol": 0.521, "RPBE": 0.52, "PBEsol+SOC": 0.52}], "agreement": {"margin": 0.02, "all methods": {"on_each_member's_sign": {"agree": 6, "disagree": 0}, "on_each_pair's_order": {"agree": 9, "disagree": 6}}, "PBEsol against r²SCAN": {"on_each_member's_sign": {"agree": 6, "disagree": 0}, "on_each_pair's_order": {"agree": 9, "disagree": 4, "too_close_to_tell": 2}, "mean_difference": 0.146, "mean_absolute_difference_as_percent_of_the_mean_size": 22.9, "mean_absolute_difference_in_changes_between_members_as_percent_of_their_mean_size": 190.5}, "RPBE against r²SCAN": {"on_each_member's_sign": {"agree": 6, "disagree": 0}, "on_each_pair's_order": {"agree": 10, "disagree": 3, "too_close_to_tell": 2}, "mean_difference": 0.059, "mean_absolute_difference_as_percent_of_the_mean_size": 9.8, "mean_absolute_difference_in_changes_between_members_as_percent_of_their_mean_size": 88.9}, "PBEsol+SOC against r²SCAN": {"on_each_member's_sign": {"agree": 5, "disagree": 0}, "on_each_pair's_order": {"agree": 7, "disagree": 2, "too_close_to_tell": 1}, "mean_difference": 0.0654, "mean_absolute_difference_as_percent_of_the_mean_size": 12.5, "mean_absolute_difference_in_changes_between_members_as_percent_of_their_mean_size": 99.9}}}, {"quantity": "the excess energy over the bulk and any surplus element, for the nominal surface, as a mean of both faces, in J/m²", "methods_and_checks": [{"for": ["0.19 nm, of AlMo2"], "about": "Plane-wave DFT in VASP, for perfect, free-standing cuts through the crystal, relaxed in r²SCAN in their shortest repeat, and scaled to each other method's lattice. Sizes are nominal. The ballistic conductance counts the open channels at 300 K, and isn't a resistivity. It hasn't been checked against measurements."}, {"for": ["0.43 nm, of Al2Mo5", "0.68 nm, of Al3Mo8", "0.93 nm, of Al4Mo11", "1.18 nm, of Al5Mo14", "1.42 nm, of Al6Mo17"], "about": "Plane-wave DFT in VASP, for perfect, free-standing cuts through the crystal, relaxed in r²SCAN in their shortest repeat, and scaled to each other method's lattice. PBEsol+SOC has spin–orbit coupling. Sizes are nominal. The ballistic conductance counts the open channels at 300 K, and isn't a resistivity. It hasn't been checked against measurements."}], "members": [{"member": "0.19 nm, of AlMo2", "note": "It has moments in r²SCAN, unlike the bulk in these runs. r²SCAN tends to overestimate a metal's moments, so they may be too large or spurious. The methods differ by over half on the largest moment, which is part of their spread. In PBEsol the conductance changes by over half within 0.1 eV of the chemical potential, so a small error in the levels would move it much.", "r²SCAN": 2.68, "PBEsol": 2.87, "RPBE": 2.37}, {"member": "0.43 nm, of Al2Mo5", "note": "It has moments in r²SCAN, unlike the bulk in these runs. r²SCAN tends to overestimate a metal's moments, so they may be too large or spurious. The methods differ by over half on the largest moment, which is part of their spread.", "r²SCAN": 2.73, "PBEsol": 2.83, "RPBE": 2.39}, {"member": "0.68 nm, of Al3Mo8", "note": "It has moments in r²SCAN, unlike the bulk in these runs. r²SCAN tends to overestimate a metal's moments, so they may be too large or spurious. The methods differ by over half on the largest moment, which is part of their spread.", "r²SCAN": 2.72, "PBEsol": 2.82, "RPBE": 2.37}, {"member": "0.93 nm, of Al4Mo11", "r²SCAN": 2.72, "PBEsol": 2.82, "RPBE": 2.37}, {"member": "1.18 nm, of Al5Mo14", "r²SCAN": 2.73, "PBEsol": 2.83, "RPBE": 2.38}, {"member": "1.42 nm, of Al6Mo17", "r²SCAN": 2.73, "PBEsol": 2.83, "RPBE": 2.37}], "agreement": {"margin": 0.03, "all methods": {"on_each_member's_sign": {"agree": 6, "disagree": 0}, "on_each_pair's_order": {"agree": 0, "disagree": 5, "too_close_to_tell": 10}}, "PBEsol against r²SCAN": {"on_each_member's_sign": {"agree": 6, "disagree": 0}, "on_each_pair's_order": {"agree": 0, "disagree": 5, "too_close_to_tell": 10}, "mean_difference": 0.115, "mean_absolute_difference_as_percent_of_the_mean_size": 4.2, "mean_absolute_difference_in_changes_between_members_as_percent_of_their_mean_size": null}, "RPBE against r²SCAN": {"on_each_member's_sign": {"agree": 6, "disagree": 0}, "on_each_pair's_order": {"agree": 0, "disagree": 0, "too_close_to_tell": 15}, "mean_difference": -0.343, "mean_absolute_difference_as_percent_of_the_mean_size": 12.6, "mean_absolute_difference_in_changes_between_members_as_percent_of_their_mean_size": null}}}]}